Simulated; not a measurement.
{"formula": "MgCuIn2", "space_group": "Cmcm", "property": "plasma frequency and Fermi velocity", "method": {"name": "r²SCAN", "program": "The DFT code and BoltzTraP2 26.3.1", "known_error": "In our tests on 28 metals, its plasma frequencies missed the measured ones by 13% in the median and were mostly too high, most of all in the magnets Fe and FeSn, at 1.7 and 2.6 times the measured."}, "notes": ["BoltzTraP2 interpolated the bands from 1540 irreducible k-points. The sums over the Fermi surface are at 300 K, without spin–orbit coupling. The plasma frequency is Drude's, unscreened. All electrons are taken to have one mean free path λ, which isn't calculated. Correlations that make electrons heavier are left out."], "values": {"plasma_frequency_eV": 6.31, "rms_fermi_velocity_1e5_m_per_s": 11.1, "resistivity_times_mean_free_path_1e-16_ohm_m2": 14.4, "lowest_plasma_frequency_eV": 5.27, "highest_plasma_frequency_eV": 6.83, "resistivity_times_mean_free_path_along_best_axis_1e-16_ohm_m2": 12.5, "resistivity_times_mean_free_path_along_worst_axis_1e-16_ohm_m2": 19.5}, "structure": {"cell": {"a": 4.244, "b": 9.928, "c": 7.631}, "sites": [["Mg", "4c", 0, 0.0648, 0.25], ["Cu", "4c", 0, 0.7825, 0.25], ["In", "8f", 0, 0.3582, 0.0507]], "relaxed_in": "r²SCAN", "starting_structure": "a guess, made by putting other elements into another crystal's structure, and relaxing or resizing it with learned potentials"}, "ground_state": {"method": "r²SCAN", "program": "dft", "energy_above_hull_meV_per_atom": 20, "magnetic_order": "none"}, "notes_on_the_results": {"notes": ["The plasma frequency is 6.83 eV along c, 6.71 along a and 5.27 along b, with a root mean square of 6.31. On their own k-mesh, these sums have 0.25 states per eV and atom at the Fermi level.", "The resistivity times λ is 12.5 × 10⁻¹⁶ Ω m² along a, 13.0 along c and 19.5 along b, with a harmonic mean of 14.4."]}, "run_times": {"this_property": ["r²SCAN single point with band energies (8 atoms, 288 k-points, bands at 90 k-points): 10 s on 4 vCPUs (AMD EPYC).", "r²SCAN single point with band energies, 6 runs (8 atoms, 288 k-points): from 10 s (bands at 320 k-points) to 30 s (bands at 1,540 k-points) on 16 vCPUs (Intel Xeon), summing to 1.8 min.", "BoltzTraP2, band interpolation and Boltzmann transport, 4 runs (8 atoms, 6 bands): from 12 s (228 irreducible k-points) to 23 s (1,540 irreducible k-points) on 4 vCPUs (Intel Xeon), summing to 64 s.", "Together these used 33 vCPU-minutes."]}}